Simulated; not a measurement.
{"series": "Adsorption of the methylsilanes on hydroxylated β-Ga₂O₃(010), with 5.8 terminal OH and 5.8 bridging OH per nm²", "what_changes": "the number of methyl groups", "about": "These values are gathered from the members' own records, and the series may have further members that aren't given here. A pair of members is compared in the methods that have both. The methods disagree on it if two put it in opposite orders, each by more than any stated margin, and it's otherwise too close to tell if one is within that margin. Signs are counted likewise. A percentage is null where the mean size is within the margin. Agreement between methods doesn't show that they're right.", "quantities": [{"quantity": "adsorption energy, in eV", "methods_and_checks": ["Plane-wave PAW DFT, with one adsorbate in a periodic slab's cell. A learned potential proposed the poses, r²SCAN+rVV10 relaxed the best, and the other functionals took its lowest structure, which they relaxed again on metals and left as it was elsewhere, so another form may be lower in them. Each value is for the lowest structure found in which the adsorbate stays whole, counted from the clean slab and the free adsorbate, and is negative for binding. A member that reacted in every start, or in effect in its lowest structure, is missing. Reactions weren't searched for and no barrier was calculated, so a member with no remark on a lower product may be only metastable too. Members can also differ in their cell, as each one's coverage shows, and unlike surfaces in their slab's thickness and in how fully they're ended."], "members": [{"member": "SiH4", "note": "0.7 per nm²; no bond to the surface; counted from a metastable form of the clean slab; its class is unchecked against measurements", "r²SCAN+rVV10": -0.35, "rev-vdW-DF2": -0.26, "RPBE-D3": -0.27, "HSE06-D3": -0.37, "ωB97M-V": -0.37}, {"member": "SiHMe3", "note": "0.7 per nm²; H partly bonded to the surface's Ga at 2.23 Å; counted from a metastable form of the clean slab; its class is unchecked against measurements", "r²SCAN+rVV10": -0.62, "rev-vdW-DF2": -0.51, "RPBE-D3": -0.58, "HSE06-D3": -0.66, "ωB97M-V": -0.63}, {"member": "SiMe4", "note": "0.7 per nm²; no bond to the surface; counted from a metastable form of the clean slab; its class is unchecked against measurements", "r²SCAN+rVV10": -0.52, "rev-vdW-DF2": -0.42, "RPBE-D3": -0.5, "HSE06-D3": -0.54, "ωB97M-V": -0.54}], "agreement": {"margin": 0.05, "all methods": {"on_each_member's_sign": {"agree": 3, "disagree": 0}, "on_each_pair's_order": {"agree": 3, "disagree": 0}}, "rev-vdW-DF2 against r²SCAN+rVV10": {"on_each_member's_sign": {"agree": 3, "disagree": 0}, "on_each_pair's_order": {"agree": 3, "disagree": 0}, "mean_difference": 0.1, "mean_absolute_difference_as_percent_of_the_mean_size": 20.1, "mean_absolute_difference_in_changes_between_members_as_percent_of_their_mean_size": 7.4}, "RPBE-D3 against r²SCAN+rVV10": {"on_each_member's_sign": {"agree": 3, "disagree": 0}, "on_each_pair's_order": {"agree": 3, "disagree": 0}, "mean_difference": 0.0467, "mean_absolute_difference_as_percent_of_the_mean_size": 9.4, "mean_absolute_difference_in_changes_between_members_as_percent_of_their_mean_size": 22.2}, "HSE06-D3 against r²SCAN+rVV10": {"on_each_member's_sign": {"agree": 3, "disagree": 0}, "on_each_pair's_order": {"agree": 3, "disagree": 0}, "mean_difference": -0.0267, "mean_absolute_difference_as_percent_of_the_mean_size": 5.4, "mean_absolute_difference_in_changes_between_members_as_percent_of_their_mean_size": 7.4}, "ωB97M-V against r²SCAN+rVV10": {"on_each_member's_sign": {"agree": 3, "disagree": 0}, "on_each_pair's_order": {"agree": 3, "disagree": 0}, "mean_difference": -0.0167, "mean_absolute_difference_as_percent_of_the_mean_size": 3.4, "mean_absolute_difference_in_changes_between_members_as_percent_of_their_mean_size": 3.7}}}]}